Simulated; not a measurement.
{"material": "Pnma CoB(210) on I4mm Pb₂ZrTiO₆(110) [perovskite (100)]", "family": "metals on semiconductors and insulators", "design": {"substrate": "Pb2ZrTiO6", "film": "CoB", "fit": 1}, "method": "One abrupt interface between two stoichiometric slabs in vacuum, at 0 K, with the film strained to the substrate. Indices are on the axes of each space group's standard setting. Each crystal was relaxed beforehand in r²SCAN+rVV10 in VASP. The learned potential PET-MAD ranked its faces and endings, and with D3 chose the arrangement, and but for magnetic metals and some other magnets set the film's thinning and inner displacements and each slab's far face, which DFT holds as they are. r²SCAN+rVV10 in our DFT code (PAW, 480 eV, dipole correction) relaxed up to 6 Å on each side of the interface, and the same atoms of each slab alone, for up to three pairs of endings. The values are those of the pair with the highest work of separation less the cost of its two cuts, which is the potential's less what the bare slabs gain in DFT. Band edges are those of the unstrained bulk crystals in HSE06, plus any spin–orbit shift, lined up by the atoms' potentials in each slab's middle, and followed to the interface along any field there. The spin–orbit shifts of Pb₂ZrTiO₆ are HSE06's own, on that build. They're how far the whole zone's edges move, against the mean potential, when the coupling is turned on.", "check_against_measurements": {"summary": "The barriers were compared with published measurements on 249 pairs, whatever face was measured and with a pair's two barriers related by its measured gap, and were 0.45 eV off for electrons and 0.53 for holes (root mean square), with the largest misses on wide gaps. Their differences between two substrates under one metal beat predicting none, though for electrons only narrowly without the gaps of over 5 eV, but those between two metals on one substrate didn't: they were 0.44 eV off against 0.38, though 70% of those measured at 0.2 eV or more had the right sign. The works were compared with those of 62 pairs, mostly from liquid drops on ceramics or glass and then raised by 28% (the median by which the solid metals' calculated surface energies exceed their liquids' measured surface tensions), and were 0.76 J/m² too high on average, most of all on nitrides, SiC and diamond, and their differences were worse than predicting none (1.04 against 0.54 J/m²). The dipole is unchecked. Where two metals' barriers were calculated to differ by 0.65 eV or more, the measured difference was typically a third of that, so a ranking of metals is the calculation's, and may not hold in real contacts. The 25 electron barriers that were calculated at 0.6 eV or less, with 1.5 eV or more for holes, were 0.5 eV too low on average. About a fifth of the library was added after this comparison: most of its magnets, ordered alloys and semimetals, every crystal of over 24 atoms, and those with Pr, Nd or a noble gas. Eleven electron barriers with those metals, seven of them Cr's, were then 0.77 eV off, or 0.43 without Cr on BN, which was 2.2 eV too low. Three more were stopped unfinished.", "properties": {"electron barrier": {"bar": "missed, with an error in a change of substrate of 0.63 eV, against a bar of 0.40 and 1.31 for predicting no change", "least_change_taken_as_resolved": "0.65 eV"}, "hole barrier": {"bar": "missed, with an error in a change of substrate of 0.80 eV, against a bar of 0.40 and 1.71 for predicting no change", "least_change_taken_as_resolved": "0.8 eV"}}, "failed": {"a barrier's change between two metals on one substrate": "an error of 0.44 eV, against a bar of 0.40 and 0.38 for predicting no change", "work of separation": "an error in a change of 1.04 J/m², against a bar of 0.45 and 0.54 for predicting no change"}}, "known_limit": "Against measurements of liquid metals on crystals with a gap, this method's works of separation did worse than predicting no change. They are those of ideal, clean faces, and can be many times the measured ones, above all on diamond, SiC and nitrides. Our DFT code often warns that a k-mesh, which is shifted off Γ, lacks the crystal's symmetry. For 107 bulk crystals with that warning, the HSE06 gaps were within 0.1 eV of VASP's. Its effect on the slabs is untested.", "warnings": ["Pb₂ZrTiO₆ is a small ordered cell, which stands for a crystal whose mixed atoms are usually disordered. Its gap and band edges may differ from a random one's by a few tenths of an eV.", "Nothing tests how far the two crystals would react in time, or whether this interface could be grown. Other faces, endings or oxygen contents can give very different values."], "caution": "Some of these results are doubtful; see the notes after them.", "substrate": {"formula": "Pb2ZrTiO6", "space_group": "I4mm", "lattice_lengths_A": [5.683, 5.683, 8.287], "face": "(110)", "cells_in_the_ending": 1, "outer_planes_before_relaxing": "ZrTiO₄, Pb₂O₂ at 2.0 Å", "on_the_relaxed_bare_face": "each element's outermost atom lies at a depth of 0.0 Å for O, 0.3 Å for Zr, 0.3 Å for Ti and 1.6 Å for Pb", "hse06_gap_eV": 3.11, "r2scan_rvv10_gap_without_spin_orbit_coupling_eV": 2.58, "spin_orbit_coupling_included": true, "bare_ionisation_energy_eV": 6.21, "bare_electron_affinity_eV": 3.09}, "film": {"formula": "CoB", "space_group": "Pnma", "lattice_lengths_A": [5.106, 3.041, 3.88], "face": "(210)", "cells_in_the_ending": 1, "outer_planes_before_relaxing": "Co₂B₂, Co₂B₂ at 0.6 Å, Co₂B₂ at 2.0 Å, Co₂B₂ at 2.6 Å", "on_the_relaxed_bare_face": "each element's outermost atom lies at a depth of 0.0 Å for B and 0.2 Å for Co", "note": "The lattice lengths are the unstrained crystal's, and the bare levels the strained film's.", "bare_work_function_eV": 5.35}, "fit": "2 cells of CoB(210) on 2 of Pb₂ZrTiO₆(110), with [001] along [1-10], in 66.6 Å² and 196 atoms; the film is strained by +4.4% and +3.6% in the plane and −2.2% along its normal", "values": {"electron_barrier_eV": 0.93, "hole_barrier_eV": 2.19, "work_of_separation_J_per_m2": 1.59, "shortest_distance_across_A": 1.96, "interface_dipole_eV": 1.33}, "standard_errors": {"work_of_separation_J_per_m2": 0.08, "electron_barrier_eV": 0.18, "hole_barrier_eV": 0.18, "interface_dipole_eV": 0.48, "shortest_distance_across_A": 0.27}, "definitions": {"electron_barrier_eV": "The substrate's conduction edge less the Fermi level.", "hole_barrier_eV": "The Fermi level less the substrate's valence edge.", "work_of_separation_J_per_m2": "The energy to part the interface into two relaxed slabs, with the film still strained.", "shortest_distance_across_A": "The shortest distance between an atom of the substrate and one of the film.", "interface_dipole_eV": "How far joining raises the film's levels against the substrate's, from where a common vacuum level puts them.", "standard_errors": "Rough allowances for tied endings, a field in a slab, charge in r²SCAN's bands or a semimetal's gap on the k-mesh. They aren't statistical, and leave out the method's own error."}, "search": ["the learned potential PET-MAD, with D3's dispersion, relaxed 32 placings of 2 pairs of endings, and has a work of separation of 1.50 J/m² for this one", "Pb₂ZrTiO₆ ends, before relaxing and in one cell of its face, in ZrTiO₄, Pb₂O₂ at 2.0 Å", "CoB ends, before relaxing and in one cell of its face, in Co₂B₂, Co₂B₂ at 0.6 Å, Co₂B₂ at 2.0 Å, Co₂B₂ at 2.6 Å", "Pb₂ZrTiO₆'s indices are on its ordered cell's axes, and its (110) is the (100) face of its parent perovskite"], "other_endings": ["in the same DFT with Pb₂ZrTiO₆ ending in Pb₂O₂, ZrTiO₄ at 2.1 Å, which ranks 0.19 J/m² behind: electron barrier 0.58 eV, hole barrier 2.54 eV, dipole +2.29 eV and work of separation 1.43 J/m², with a bare ionisation energy of 5.60 eV for Pb₂ZrTiO₆ and B–O nearest across (its joined cell's furthest atom, of B, moved 0.42 Å)", "another pair of endings ties with the first, in this ranking or in the potential's alone, so its values could have come first"], "bonding": "shortest distance across 1.96 Å (Co–O, the film's atom first); contacts within 1.17 times their covalent radii and 0.7 Å of both atoms' shortest: Co–O 12.0 per nm² at 1.96–2.06 Å, B–Ti 3.0 per nm² at 2.47 Å, B–Zr 3.0 per nm² at 2.50–2.51 Å, Co–Ti 3.0 per nm² at 2.64 Å", "structure": {"cell_A": [[5.595, 5.769, 0.0], [-5.949, 5.769, 0.0], [0.0, 0.0, 43.2]], "symbols": "O Pb Pb O Zr Ti O O O O O Pb Pb O Zr Ti O O O O O Pb Pb O Zr Ti O O O O O Pb Pb O Zr Ti O O O O O Pb Pb O Zr Ti O O O O O Pb Pb O Zr Ti O O O O O Pb Pb O Zr Ti O O O O O Pb Pb O Zr Ti O O O O O Pb Pb O Zr Ti O O O O O Pb Pb O Zr Ti O O O O B B Co Co Co Co B B B B Co Co Co Co B B B B Co Co Co Co B B B B Co Co Co Co B B B B Co Co Co Co B B B B Co Co Co Co B B B B Co Co Co Co B B B B Co Co Co Co B B B B Co Co Co Co B B B B Co Co Co Co B B B B Co Co Co Co B B B B Co Co Co Co B B", "substrate_atoms": 100, "positions_from_the_learned_potential_A": [[-1.15, 7.33, 6.58], [-1.85, 9.63, 6.68], [1.29, 1.42, 6.61], [1.71, 3.7, 6.71], [-1.45, 6.9, 8.57], [1.47, 4.09, 8.53], [-2.52, 8.63, 8.63], [-0.03, 5.16, 8.47], [2.82, 5.53, 8.5], [0.63, 2.26, 8.67], [1.75, 3.92, 10.54], [-4.52, 7.1, 10.69], [-1.76, 9.86, 10.63], [-1.23, 6.88, 10.66], [1.51, 4.14, 12.62], [-1.45, 7.01, 12.62], [0.11, 5.5, 12.62], [-2.77, 8.28, 12.62], [0.28, 2.45, 12.62], [3.16, 5.42, 12.62], [-1.26, 6.82, 14.57], [-1.7, 10.05, 14.63], [-4.5, 7.16, 14.63], [1.72, 3.93, 14.69], [-1.47, 7.02, 16.64], [1.52, 4.12, 16.64], [-2.87, 8.38, 16.64], [0.2, 5.4, 16.64], [3.07, 5.33, 16.64], [0.36, 2.53, 16.64], [1.72, 3.93, 18.59], [-4.5, 7.16, 18.65], [-1.7, 10.05, 18.65], [-1.26, 6.82, 18.71], [1.57, 4.14, 20.65], [-1.46, 7.05, 20.66], [0.08, 5.43, 20.75], [-2.8, 8.27, 20.59], [0.29, 2.47, 20.7], [3.17, 5.44, 20.63], [-1.45, 6.87, 22.62], [-1.6, 10.0, 22.87], [-4.48, 7.05, 22.5], [1.85, 3.92, 22.71], [-1.54, 6.87, 24.68], [1.57, 4.2, 24.59], [-2.79, 8.47, 24.77], [0.2, 5.42, 24.32], [3.1, 5.46, 24.59], [0.44, 2.63, 24.6], [-0.97, 1.56, 6.58], [-1.67, 3.86, 6.68], [1.12, 7.19, 6.61], [1.54, 9.47, 6.71], [4.32, 6.9, 8.57], [1.3, 9.86, 8.53], [-2.34, 2.86, 8.63], [-0.21, 10.93, 8.47], [-2.96, 5.53, 8.5], [0.45, 8.03, 8.67], [-4.03, 3.92, 10.54], [1.26, 7.1, 10.69], [-1.59, 4.09, 10.63], [-1.05, 1.11, 10.66], [1.33, 9.91, 12.62], [4.32, 7.01, 12.62], [-0.07, 11.27, 12.62], [3.0, 8.28, 12.62], [0.1, 8.22, 12.62], [-2.62, 5.42, 12.62], [4.51, 6.82, 14.57], [-1.53, 4.28, 14.63], [1.27, 7.16, 14.63], [1.54, 9.7, 14.69], [4.31, 7.02, 16.64], [1.34, 9.89, 16.64], [2.9, 8.38, 16.64], [0.03, 11.17, 16.64], [-2.7, 5.33, 16.64], [0.18, 8.3, 16.64], [1.54, 9.7, 18.59], [1.27, 7.16, 18.65], [-1.53, 4.28, 18.65], [4.51, 6.82, 18.71], [1.32, 9.87, 20.66], [4.31, 7.0, 20.65], [-5.6, 5.54, 20.61], [-2.58, 2.52, 20.7], [0.05, 8.22, 20.6], [-2.63, 5.4, 20.65], [-0.99, 1.02, 22.6], [-1.36, 4.32, 22.48], [1.37, 7.11, 22.85], [1.27, 9.81, 22.75], [-1.22, 1.4, 24.64], [1.28, 9.81, 24.65], [2.81, 8.34, 24.34], [-5.6, 5.43, 24.77], [-2.8, 5.24, 24.72], [0.1, 8.24, 24.7], [-4.17, 4.69, 36.62], [3.75, 6.9, 36.62], [-0.66, 11.2, 36.43], [-2.65, 3.19, 36.43], [-2.43, 5.83, 36.13], [-0.14, 2.24, 36.13], [-4.49, 6.46, 36.17], [-0.83, 4.29, 36.17], [0.11, 0.64, 34.8], [1.97, 8.52, 34.8], [3.56, 7.05, 34.63], [-4.32, 4.88, 34.63], [-4.12, 7.44, 34.23], [-1.8, 3.89, 34.23], [-0.27, 2.34, 34.13], [-2.53, 5.96, 34.12], [-1.64, 2.31, 32.89], [0.25, 10.21, 32.88], [1.85, 8.71, 32.76], [-0.08, 0.76, 32.76], [0.11, 3.36, 32.35], [-3.55, 5.56, 32.34], [-1.99, 4.0, 32.19], [1.71, 1.85, 32.19], [-3.38, 3.99, 30.98], [4.46, 6.14, 30.98], [0.11, 10.4, 30.83], [-1.82, 2.43, 30.83], [-1.62, 5.06, 30.43], [0.63, 1.45, 30.38], [-3.74, 5.67, 30.29], [0.02, 3.53, 30.29], [-5.08, 5.63, 29.02], [2.75, 7.75, 29.07], [4.39, 6.17, 28.84], [-3.47, 4.08, 28.94], [-3.23, 6.69, 28.59], [-1.01, 3.02, 28.6], [0.55, 1.48, 28.23], [-1.78, 5.21, 28.4], [-1.07, 1.54, 27.13], [1.09, 9.56, 27.17], [2.57, 8.01, 27.08], [-5.57, 5.7, 26.75], [0.56, 2.68, 26.55], [-2.86, 4.99, 26.66], [-1.4, 3.42, 26.73], [-3.97, 6.98, 26.87], [-1.37, 7.57, 36.62], [0.95, 4.01, 36.62], [-3.46, 8.31, 36.43], [0.15, 6.08, 36.43], [0.37, 8.71, 36.13], [2.66, 5.13, 36.13], [-1.7, 9.34, 36.17], [1.97, 7.17, 36.17], [2.9, 3.53, 34.8], [-0.82, 5.63, 34.8], [0.76, 4.17, 34.63], [-1.52, 7.76, 34.63], [-1.33, 10.33, 34.23], [1.0, 6.77, 34.23], [2.53, 5.22, 34.13], [0.27, 8.84, 34.12], [1.16, 5.2, 32.89], [-2.54, 7.33, 32.88], [-0.95, 5.82, 32.76], [2.71, 3.64, 32.76], [2.91, 6.25, 32.35], [-0.75, 8.45, 32.34], [0.81, 6.89, 32.19], [4.51, 4.74, 32.19], [-0.58, 6.87, 30.98], [1.67, 3.26, 30.98], [-2.69, 7.51, 30.83], [0.98, 5.31, 30.83], [1.18, 7.95, 30.43], [3.43, 4.34, 30.38], [-0.94, 8.55, 30.29], [2.81, 6.41, 30.28], [-2.28, 8.52, 29.02], [-0.05, 4.87, 29.08], [1.6, 3.29, 28.85], [-0.67, 6.97, 28.94], [-0.42, 9.57, 28.59], [1.78, 5.9, 28.6], [3.32, 4.37, 28.25], [1.03, 8.09, 28.4], [1.7, 4.42, 27.1], [-1.72, 6.69, 27.19], [-0.26, 5.12, 27.08], [-2.79, 8.62, 26.74], [3.31, 5.56, 26.56], [-0.02, 7.87, 26.66], [1.36, 6.34, 26.74], [-1.23, 9.9, 26.91]], "relaxed_positions_A": [[-1.15, 7.33, 6.58], [-1.85, 9.63, 6.68], [1.29, 1.42, 6.61], [1.71, 3.7, 6.71], [-1.45, 6.9, 8.57], [1.47, 4.09, 8.53], [-2.52, 8.63, 8.63], [-0.03, 5.16, 8.47], [2.82, 5.53, 8.5], [0.63, 2.26, 8.67], [1.75, 3.92, 10.54], [-4.52, 7.1, 10.69], [-1.76, 9.86, 10.63], [-1.23, 6.88, 10.66], [1.51, 4.14, 12.62], [-1.45, 7.01, 12.62], [0.11, 5.5, 12.62], [-2.77, 8.28, 12.62], [0.28, 2.45, 12.62], [3.16, 5.42, 12.62], [-1.26, 6.82, 14.57], [-1.7, 10.05, 14.63], [-4.5, 7.16, 14.63], [1.72, 3.93, 14.69], [-1.47, 7.02, 16.64], [1.52, 4.12, 16.64], [-2.87, 8.38, 16.64], [0.2, 5.4, 16.64], [3.07, 5.33, 16.64], [0.36, 2.53, 16.64], [1.72, 3.93, 18.59], [-4.5, 7.16, 18.65], [-1.7, 10.05, 18.65], [-1.26, 6.82, 18.71], [1.55, 4.15, 20.67], [-1.45, 7.03, 20.65], [0.06, 5.43, 20.71], [-2.8, 8.27, 20.65], [0.29, 2.46, 20.67], [3.16, 5.46, 20.6], [-1.33, 6.81, 22.6], [-1.65, 9.99, 22.92], [-4.52, 7.09, 22.52], [1.73, 4.03, 22.73], [-1.58, 6.89, 24.65], [1.59, 4.19, 24.65], [-2.82, 8.52, 24.67], [0.13, 5.43, 24.66], [3.07, 5.49, 24.61], [0.4, 2.68, 24.61], [-0.97, 1.56, 6.58], [-1.67, 3.86, 6.68], [1.12, 7.19, 6.61], [1.54, 9.47, 6.71], [4.32, 6.9, 8.57], [1.3, 9.86, 8.53], [-2.34, 2.86, 8.63], [-0.21, 10.93, 8.47], [-2.96, 5.53, 8.5], [0.45, 8.03, 8.67], [-4.03, 3.92, 10.54], [1.26, 7.1, 10.69], [-1.59, 4.09, 10.63], [-1.05, 1.11, 10.66], [1.33, 9.91, 12.62], [4.32, 7.01, 12.62], [-0.07, 11.27, 12.62], [3.0, 8.28, 12.62], [0.1, 8.22, 12.62], [-2.62, 5.42, 12.62], [4.51, 6.82, 14.57], [-1.53, 4.28, 14.63], [1.27, 7.16, 14.63], [1.54, 9.7, 14.69], [4.31, 7.02, 16.64], [1.34, 9.89, 16.64], [2.9, 8.38, 16.64], [0.03, 11.17, 16.64], [-2.7, 5.33, 16.64], [0.18, 8.3, 16.64], [1.54, 9.7, 18.59], [1.27, 7.16, 18.65], [-1.53, 4.28, 18.65], [4.51, 6.82, 18.71], [1.31, 9.87, 20.67], [4.3, 7.0, 20.65], [-5.62, 5.54, 20.69], [-2.57, 2.55, 20.66], [0.08, 8.2, 20.61], [-2.64, 5.4, 20.67], [-1.07, 1.13, 22.6], [-1.43, 4.29, 22.48], [1.3, 7.12, 22.86], [1.42, 9.66, 22.72], [-1.18, 1.37, 24.65], [1.28, 9.81, 24.65], [2.76, 8.33, 24.68], [-5.62, 5.45, 24.65], [-2.86, 5.29, 24.61], [0.01, 8.3, 24.61], [-4.07, 4.59, 36.53], [3.85, 6.8, 36.53], [-0.56, 11.1, 36.34], [-2.55, 3.09, 36.34], [-2.33, 5.73, 36.04], [-0.04, 2.14, 36.04], [-4.39, 6.36, 36.09], [-0.73, 4.19, 36.09], [0.21, 0.54, 34.72], [2.07, 8.42, 34.71], [3.66, 6.95, 34.54], [-4.22, 4.78, 34.54], [-4.02, 7.34, 34.14], [-1.7, 3.79, 34.14], [-0.17, 2.24, 34.04], [-2.43, 5.86, 34.03], [-1.54, 2.21, 32.8], [0.36, 10.11, 32.8], [1.95, 8.61, 32.67], [0.02, 0.66, 32.67], [0.21, 3.26, 32.26], [-3.45, 5.46, 32.25], [-1.89, 3.9, 32.11], [1.81, 1.75, 32.1], [-3.28, 3.89, 30.89], [4.57, 6.04, 30.9], [0.21, 10.3, 30.74], [-1.72, 2.33, 30.75], [-1.53, 4.97, 30.33], [0.75, 1.37, 30.33], [-3.64, 5.56, 30.2], [0.08, 3.45, 30.2], [-5.01, 5.57, 28.95], [2.84, 7.7, 28.95], [4.45, 6.13, 28.81], [-3.38, 4.0, 28.81], [-3.2, 6.65, 28.55], [-0.99, 2.98, 28.55], [0.6, 1.45, 28.21], [-1.62, 5.12, 28.21], [-1.07, 1.5, 27.14], [1.09, 9.68, 27.11], [2.62, 8.23, 26.67], [-5.52, 5.76, 26.69], [0.56, 2.68, 26.56], [-2.85, 5.13, 26.56], [-1.38, 3.7, 26.81], [-3.92, 7.03, 26.81], [-1.27, 7.47, 36.53], [1.06, 3.91, 36.53], [-3.35, 8.21, 36.34], [0.25, 5.98, 36.34], [0.47, 8.61, 36.04], [2.76, 5.03, 36.04], [-1.6, 9.24, 36.09], [2.07, 7.07, 36.09], [3.01, 3.43, 34.72], [-0.72, 5.53, 34.71], [0.86, 4.07, 34.54], [-1.42, 7.66, 34.54], [-1.23, 10.23, 34.14], [1.1, 6.67, 34.14], [2.63, 5.12, 34.04], [0.37, 8.74, 34.03], [1.26, 5.1, 32.8], [-2.44, 7.23, 32.8], [-0.85, 5.72, 32.67], [2.82, 3.54, 32.67], [3.01, 6.15, 32.26], [-0.65, 8.35, 32.25], [0.91, 6.79, 32.11], [4.61, 4.64, 32.1], [-0.48, 6.77, 30.89], [1.77, 3.16, 30.9], [-2.59, 7.41, 30.74], [1.08, 5.21, 30.75], [1.26, 7.85, 30.33], [3.54, 4.26, 30.33], [-0.84, 8.46, 30.2], [2.88, 6.34, 30.2], [-2.2, 8.45, 28.95], [0.04, 4.82, 28.95], [1.66, 3.25, 28.81], [-0.58, 6.89, 28.81], [-0.39, 9.54, 28.54], [1.81, 5.86, 28.54], [3.38, 4.34, 28.22], [1.17, 8.01, 28.22], [1.72, 4.37, 27.11], [-1.72, 6.78, 27.14], [-0.16, 5.33, 26.69], [-2.74, 8.66, 26.68], [3.31, 5.56, 26.57], [-0.04, 8.04, 26.57], [1.39, 6.62, 26.84], [-1.17, 9.94, 26.85]], "largest_force_eV_per_A": 0.053}, "notes_on_the_results": {"warnings": ["The comparison with measurements had no search of the whole zone, and took every spin–orbit shift from r²SCAN, so it doesn't test how the edges of Pb₂ZrTiO₆ are found here."]}, "run_times": ["structure search with the learned potential PET-MAD and D3 (196 atoms): 597 s on 16 vCPUs (AMD EPYC).", "r²SCAN+rVV10 potentials and edges of a bulk crystal in our DFT code (10 atoms): 7 s on 16 vCPUs (AMD EPYC).", "HSE06 band edges of a bulk crystal in our DFT code (10 atoms): 39 s on 16 vCPUs (Intel Xeon).", "r²SCAN+rVV10 relaxation of a slab in our DFT code, 5 runs (96 to 196 atoms): 49 to 1,086 s each on 16 vCPUs (AMD EPYC).", "r²SCAN+rVV10 single point of a slab in our DFT code, 5 runs (96 to 196 atoms): 74 to 485 s each on 16 vCPUs (AMD EPYC, Intel Xeon).", "HSE06 band edges of Pb₂ZrTiO₆, at listed points and over the zone, in our DFT code (10 atoms): 21 s on 16 vCPUs (AMD EPYC).", "HSE06 band edges of Pb₂ZrTiO₆ over the zone, without and with spin–orbit coupling, each started from r²SCAN, in our DFT code (10 atoms): 351 s on 16 vCPUs (Intel Xeon)."]}